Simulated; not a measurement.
{"material": "I4/mmm Sr₄P₂O(101) on I4/mmm Ca₄As₂O(001)", "family": "junctions of semiconductors and insulators", "design": {"substrate": "Ca4As2O", "film": "Sr4P2O", "fit": 1}, "method": "One abrupt interface between two stoichiometric slabs in vacuum, at 0 K, with the film strained to the substrate. Indices are on the axes of each space group's standard setting. Each crystal was relaxed beforehand in r²SCAN+rVV10 in VASP. The learned potential PET-MAD ranked its faces and endings, and with D3 chose the arrangement, and but for magnetic metals and some other magnets set the film's thinning and inner displacements and each slab's far face, which DFT holds as they are. r²SCAN+rVV10 in our DFT code (PAW, 480 eV, dipole correction) relaxed up to 6 Å on each side of the interface, and the same atoms of each slab alone, for up to three pairs of endings. The values are those of the pair with the highest work of separation less the cost of its two cuts, which is the potential's less what the bare slabs gain in DFT. Band edges are those of the unstrained bulk crystals in HSE06, plus any spin–orbit shift from r²SCAN in VASP, lined up by the atoms' potentials in each slab's middle, and followed to the interface along any field there.", "check_against_measurements": {"summary": "The valence offsets were compared with published measurements on 103 pairs, whatever face was measured, and the conduction offsets on 40, many of them derived from measured gaps. They were 0.91 and 0.93 eV off (root mean square). Half of the valence offsets were within 0.38 eV, but 19 missed by over 1 eV, and the worst by 3.9 eV. Sorted afterwards, those with a face that is said to be made neutral by a partly filled plane, or with a warning of a field, did no better than predicting no change, and those with a gap of over 6 eV were about 1.2 eV off. The work and the dipole are unchecked. About a fifth of the library was added after this comparison: most of its magnets, ordered alloys and semimetals, every crystal of over 24 atoms, and those with Pr, Nd or a noble gas.", "properties": {"valence offset": {"bar": "missed, with a mean error in a change of 0.92 eV, against a bar of 0.35 and 1.76 for predicting no change", "least_change_taken_as_resolved": "0.95 eV"}, "conduction offset": {"bar": "missed, with a mean error in a change of 0.70 eV, against a bar of 0.35 and 1.42 for predicting no change", "least_change_taken_as_resolved": "0.95 eV"}}}, "known_limit": "Our DFT code often warns that a k-mesh, which is shifted off Γ, lacks the crystal's symmetry. For 107 bulk crystals with that warning, the HSE06 gaps were within 0.1 eV of VASP's. Its effect on the slabs is untested.", "warnings": ["Nothing tests how far the two crystals would react in time, or whether this interface could be grown. Other faces, endings or oxygen contents can give very different values."], "caution": "Some of these results are doubtful; see the notes after them.", "substrate": {"formula": "Ca4As2O", "space_group": "I4/mmm", "lattice_lengths_A": [4.53, 4.53, 15.358], "face": "(001)", "cells_in_the_ending": 1, "outer_planes_before_relaxing": "Ca, As at 0.5 Å, Ca₂O at 2.6 Å", "on_the_relaxed_bare_face": "each element's outermost atom lies at a depth of 0.0 Å for Ca, 0.4 Å for As and 2.5 Å for O", "hse06_gap_eV": 1.86, "r2scan_rvv10_gap_without_spin_orbit_coupling_eV": 1.55, "spin_orbit_coupling_included": true, "bare_ionisation_energy_eV": 3.9, "bare_electron_affinity_eV": 2.05}, "film": {"formula": "Sr4P2O", "space_group": "I4/mmm", "lattice_lengths_A": [4.796, 4.796, 15.947], "face": "(101)", "cells_in_the_ending": 1, "outer_planes_before_relaxing": "Sr, P at 0.9 Å, Sr at 1.5 Å, P at 2.1 Å", "on_the_relaxed_bare_face": "each element's outermost atom lies at a depth of 0.0 Å for Sr, 0.6 Å for P and 3.0 Å for O", "note": "The lattice lengths are the unstrained crystal's, and the bare levels the strained film's.", "hse06_gap_eV": 1.91, "r2scan_rvv10_gap_without_spin_orbit_coupling_eV": 1.52, "spin_orbit_coupling_included": true, "bare_ionisation_energy_eV": 3.21, "bare_electron_affinity_eV": 1.31}, "fit": "3 cells of Sr₄P₂O(101) on 6 of Ca₄As₂O(001), with [1-1-1] along [010], in 123.1 Å² and 231 atoms; the film is strained by +4.9% and −2.0% in the plane and −0.6% along its normal", "values": {"valence_offset_eV": -0.04, "conduction_offset_eV": 0.0, "work_of_separation_J_per_m2": 0.94, "shortest_distance_across_A": 2.83, "interface_dipole_eV": -0.74, "alignment": "between types I and II, as the two conduction edges are nearly level"}, "standard_errors": {}, "definitions": {"valence_offset_eV": "The film's valence edge less the substrate's.", "conduction_offset_eV": "The film's conduction edge less the substrate's.", "work_of_separation_J_per_m2": "The energy to part the interface into two relaxed slabs, with the film still strained.", "shortest_distance_across_A": "The shortest distance between an atom of the substrate and one of the film.", "interface_dipole_eV": "How far joining raises the film's levels against the substrate's, from where a common vacuum level puts them."}, "search": ["the learned potential PET-MAD, with D3's dispersion, relaxed 32 placings of 2 pairs of endings, and has a work of separation of 1.02 J/m² for this one", "Ca₄As₂O ends, before relaxing and in one cell of its face, in Ca, As at 0.5 Å, Ca₂O at 2.6 Å", "Sr₄P₂O ends, before relaxing and in one cell of its face, in Sr, P at 0.9 Å, Sr at 1.5 Å, P at 2.1 Å"], "other_endings": ["in the same DFT with Sr₄P₂O ending in SrO, Sr at 0.8 Å, P at 1.7 Å, Sr at 2.3 Å, which ranks 0.04 J/m² behind: valence offset −0.72 eV, conduction offset −0.68 eV, dipole −1.81 eV and work of separation 0.90 J/m², with a bare ionisation energy of 2.82 eV for Sr₄P₂O and O–Ca nearest across (its joined cell's furthest atom, of Ca, moved 1.24 Å; less sure, for a rearranged joined cell and the start of a reaction or of mixing)"], "bonding": "shortest distance across 2.83 Å (P–Ca, the film's atom first); contacts within 1.17 times their covalent radii and 0.7 Å of both atoms' shortest: P–Ca 2.4 per nm² at 2.83 Å, Sr–As 4.9 per nm² at 3.04–3.47 Å, Sr–Ca 2.4 per nm² at 3.37–3.75 Å", "structure": {"cell_A": [[-9.061, 0.0, 0.0], [-4.53, -13.591, 0.0], [0.0, 0.0, 57.6]], "symbols": "Ca As Ca Ca O As Ca Ca As Ca Ca O As Ca Ca As Ca Ca O As Ca Ca As Ca Ca O As Ca Ca As Ca Ca O As Ca Ca As Ca Ca O As Ca Ca As Ca Ca O As Ca Ca As Ca Ca O As Ca Ca As Ca Ca O As Ca Ca As Ca Ca O As Ca Ca As Ca Ca O As Ca Ca As Ca Ca O As Ca Ca As Ca Ca O As Ca Ca As Ca Ca O As Ca Ca As Ca Ca O As Ca Ca As Ca Ca O As Ca Ca As Ca Ca O As Ca Ca As Ca Ca O As Ca Sr O Sr P Sr P Sr Sr O Sr P Sr P Sr Sr O Sr P Sr P Sr Sr O Sr P Sr P Sr Sr O Sr P Sr P Sr Sr O Sr P Sr P Sr Sr O Sr P Sr P Sr Sr O Sr P Sr P Sr Sr O Sr P Sr P Sr Sr O Sr P Sr P Sr Sr O Sr P Sr P Sr Sr O Sr P Sr P Sr Sr O Sr P Sr P Sr Sr O Sr P Sr P Sr Sr O Sr P Sr P Sr", "substrate_atoms": 126, "positions_from_the_learned_potential_A": [[-9.06, -9.06, 6.75], [-6.8, -6.8, 7.16], [-6.8, -9.06, 9.27], [-9.06, -6.8, 9.27], [-9.06, -9.06, 9.22], [-6.8, -6.8, 11.37], [-9.06, -9.06, 11.9], [-6.8, -6.8, 14.31], [-9.06, -9.06, 14.84], [-9.06, -6.8, 16.95], [-6.8, -9.06, 16.95], [-6.8, -6.8, 16.95], [-4.53, -4.53, 19.05], [-6.8, -6.8, 19.58], [-9.06, -9.06, 21.99], [-6.8, -6.8, 22.52], [-6.74, -9.06, 24.63], [-9.05, -6.77, 24.65], [-9.02, -9.06, 24.67], [-6.81, -6.84, 26.81], [-4.62, -4.74, 27.06], [-9.06, -4.53, 6.75], [-6.8, -2.27, 7.16], [-6.8, -4.53, 9.27], [-9.06, -2.27, 9.27], [-9.06, -4.53, 9.22], [-6.8, -2.27, 11.37], [-9.06, -4.53, 11.9], [-6.8, -2.27, 14.31], [-9.06, -4.53, 14.84], [-9.06, -2.27, 16.95], [-6.8, -4.53, 16.95], [-6.8, -2.27, 16.95], [-4.53, -0.0, 19.05], [-6.8, -2.27, 19.58], [-9.06, -4.53, 21.99], [-6.8, -2.27, 22.52], [-6.85, -4.53, 24.64], [-9.08, -2.24, 24.63], [-9.09, -4.5, 24.59], [-6.8, -2.27, 26.83], [-4.63, -0.02, 27.08], [-4.53, -9.06, 6.75], [-2.27, -6.8, 7.16], [-11.33, -9.06, 9.27], [-4.53, -6.8, 9.27], [-4.53, -9.06, 9.22], [-2.27, -6.8, 11.37], [-4.53, -9.06, 11.9], [-11.33, -6.8, 14.31], [-4.53, -9.06, 14.84], [-4.53, -6.8, 16.95], [-11.33, -9.06, 16.95], [-11.33, -6.8, 16.95], [-9.06, -4.53, 19.05], [-11.33, -6.8, 19.58], [-4.53, -9.06, 21.99], [-11.33, -6.8, 22.52], [-11.29, -9.06, 24.56], [-4.51, -6.84, 24.58], [-4.48, -9.08, 24.51], [-11.24, -6.77, 26.71], [-9.34, -4.29, 27.33], [-4.53, -4.53, 6.75], [-2.27, -2.27, 7.16], [-2.27, -4.53, 9.27], [-4.53, -2.27, 9.27], [-4.53, -4.53, 9.22], [-2.27, -2.27, 11.37], [-4.53, -4.53, 11.9], [-2.27, -2.27, 14.31], [-4.53, -4.53, 14.84], [-4.53, -2.27, 16.95], [-2.27, -4.53, 16.95], [-2.27, -2.27, 16.95], [-0.0, -0.0, 19.05], [-2.27, -2.27, 19.58], [-4.53, -4.53, 21.99], [-2.27, -2.27, 22.52], [-2.28, -4.53, 24.58], [-4.57, -2.28, 24.61], [-4.57, -4.57, 24.72], [-2.41, -2.21, 26.68], [-4.54, -13.49, 27.31], [-9.06, -13.59, 6.75], [-6.8, -11.33, 7.16], [-6.8, -13.59, 9.27], [-9.06, -11.33, 9.27], [-4.53, -0.0, 9.22], [-6.8, -11.33, 11.37], [-9.06, -13.59, 11.9], [-6.8, -11.33, 14.31], [-9.06, -13.59, 14.84], [-9.06, -11.33, 16.95], [-6.8, -13.59, 16.95], [-6.8, -11.33, 16.95], [-4.53, -9.06, 19.05], [-6.8, -11.33, 19.58], [-9.06, -13.59, 21.99], [-6.8, -11.33, 22.52], [-2.27, -0.01, 24.61], [-9.04, -11.33, 24.55], [-4.56, -0.01, 24.65], [-6.81, -11.33, 26.68], [-4.06, -9.08, 27.42], [-13.59, -13.59, 6.75], [-11.33, -11.33, 7.16], [-11.33, -13.59, 9.27], [-4.53, -11.33, 9.27], [-0.0, -0.0, 9.22], [-11.33, -11.33, 11.37], [-13.59, -13.59, 11.9], [-11.33, -11.33, 14.31], [-13.59, -13.59, 14.84], [-4.53, -11.33, 16.95], [-11.33, -13.59, 16.95], [-11.33, -11.33, 16.95], [-9.06, -9.06, 19.05], [-11.33, -11.33, 19.58], [-13.59, -13.59, 21.99], [-11.33, -11.33, 22.52], [-11.35, -13.59, 24.59], [-4.53, -11.32, 24.62], [-4.54, -13.58, 24.63], [-11.21, -11.32, 26.73], [-8.95, -9.15, 27.06], [-8.2, -11.95, 50.85], [-8.03, -9.52, 50.69], [-11.57, -13.42, 49.58], [-5.57, -12.77, 49.0], [-6.63, -9.91, 48.69], [-9.72, -11.51, 47.94], [-12.6, -10.72, 47.0], [-7.04, -12.26, 46.28], [-6.35, -9.98, 46.27], [-8.86, -9.28, 45.5], [-13.27, -13.07, 44.66], [-5.5, -10.21, 44.02], [-8.31, -11.88, 43.38], [-11.21, -11.13, 42.54], [-5.57, -12.66, 41.74], [-4.82, -10.4, 41.74], [-7.48, -9.66, 40.94], [-11.89, -13.44, 40.09], [-4.13, -10.59, 39.46], [-6.94, -12.25, 38.82], [-9.83, -11.51, 37.98], [-13.25, -13.04, 37.17], [-12.5, -10.77, 37.17], [-6.1, -10.03, 36.37], [-5.98, -0.23, 35.53], [-11.81, -10.96, 34.89], [-5.61, -12.56, 34.34], [-8.55, -11.77, 33.36], [-11.8, -13.41, 32.57], [-11.25, -11.1, 32.55], [-4.76, -10.34, 32.1], [-7.82, -9.32, 31.08], [-11.01, -11.3, 29.98], [-4.45, -12.99, 30.12], [-7.07, -11.84, 29.64], [-5.18, -2.89, 50.85], [-5.01, -0.46, 50.69], [-8.55, -4.36, 49.58], [-2.55, -3.71, 49.0], [-3.61, -0.85, 48.69], [-6.7, -2.44, 47.94], [-9.58, -1.65, 47.0], [-4.02, -3.2, 46.28], [-3.33, -0.92, 46.27], [-5.84, -0.22, 45.5], [-10.25, -4.01, 44.66], [-2.48, -1.15, 44.02], [-5.29, -2.82, 43.38], [-8.19, -2.07, 42.54], [-2.55, -3.6, 41.74], [-1.8, -1.34, 41.74], [-4.46, -0.6, 40.94], [-8.87, -4.38, 40.09], [-1.11, -1.52, 39.46], [-3.91, -3.19, 38.82], [-6.81, -2.45, 37.98], [-10.23, -3.98, 37.17], [-9.48, -1.71, 37.17], [-3.08, -0.97, 36.37], [-7.49, -4.76, 35.53], [-8.79, -1.9, 34.89], [-2.57, -3.47, 34.37], [-5.46, -2.7, 33.43], [-8.59, -4.46, 32.43], [-8.08, -2.07, 32.58], [-1.5, -1.28, 32.02], [-4.57, -0.2, 30.88], [-7.51, -2.19, 30.01], [-10.18, -3.89, 30.04], [-3.71, -2.69, 29.53], [-6.69, -7.42, 50.85], [-6.52, -4.99, 50.69], [-10.06, -8.89, 49.58], [-4.06, -8.24, 49.0], [-5.12, -5.38, 48.69], [-8.21, -6.97, 47.94], [-11.09, -6.19, 47.0], [-5.53, -7.73, 46.28], [-4.84, -5.45, 46.27], [-7.35, -4.75, 45.5], [-11.76, -8.54, 44.66], [-3.99, -5.68, 44.02], [-6.8, -7.35, 43.38], [-9.7, -6.6, 42.54], [-4.06, -8.13, 41.74], [-3.31, -5.87, 41.74], [-5.97, -5.13, 40.94], [-10.38, -8.91, 40.09], [-2.62, -6.05, 39.46], [-5.42, -7.72, 38.82], [-8.32, -6.98, 37.98], [-11.74, -8.51, 37.17], [-10.99, -6.24, 37.17], [-4.59, -5.5, 36.37], [-9.0, -9.29, 35.53], [-10.3, -6.43, 34.89], [-4.14, -8.05, 34.39], [-7.06, -7.44, 33.62], [-10.48, -8.84, 32.54], [-9.87, -6.53, 32.5], [-3.17, -5.64, 32.12], [-5.76, -4.57, 30.96], [-9.92, -6.85, 29.84], [-3.33, -8.5, 30.14], [-6.0, -7.25, 29.78]], "relaxed_positions_A": [[-9.06, -9.06, 6.75], [-6.8, -6.8, 7.16], [-6.8, -9.06, 9.27], [-9.06, -6.8, 9.27], [-9.06, -9.06, 9.22], [-6.8, -6.8, 11.37], [-9.06, -9.06, 11.9], [-6.8, -6.8, 14.31], [-9.06, -9.06, 14.84], [-9.06, -6.8, 16.95], [-6.8, -9.06, 16.95], [-6.8, -6.8, 16.95], [-4.53, -4.53, 19.05], [-6.8, -6.8, 19.58], [-9.06, -9.06, 21.99], [-6.8, -6.8, 22.52], [-6.74, -9.06, 24.64], [-9.05, -6.76, 24.66], [-9.02, -9.06, 24.67], [-6.81, -6.84, 26.81], [-4.63, -4.76, 27.08], [-9.06, -4.53, 6.75], [-6.8, -2.27, 7.16], [-6.8, -4.53, 9.27], [-9.06, -2.27, 9.27], [-9.06, -4.53, 9.22], [-6.8, -2.27, 11.37], [-9.06, -4.53, 11.9], [-6.8, -2.27, 14.31], [-9.06, -4.53, 14.84], [-9.06, -2.27, 16.95], [-6.8, -4.53, 16.95], [-6.8, -2.27, 16.95], [-4.53, 0.0, 19.05], [-6.8, -2.27, 19.58], [-9.06, -4.53, 21.99], [-6.8, -2.27, 22.52], [-6.85, -4.53, 24.65], [-9.09, -2.24, 24.63], [-9.09, -4.5, 24.55], [-6.81, -2.26, 26.83], [-4.64, -0.03, 27.11], [-4.53, -9.06, 6.75], [-2.27, -6.8, 7.16], [-11.33, -9.06, 9.27], [-4.53, -6.8, 9.27], [-4.53, -9.06, 9.22], [-2.27, -6.8, 11.37], [-4.53, -9.06, 11.9], [-11.33, -6.8, 14.31], [-4.53, -9.06, 14.84], [-4.53, -6.8, 16.95], [-11.33, -9.06, 16.95], [-11.33, -6.8, 16.95], [-9.06, -4.53, 19.05], [-11.33, -6.8, 19.58], [-4.53, -9.06, 21.99], [-11.33, -6.8, 22.52], [-11.3, -9.05, 24.57], [-4.51, -6.84, 24.59], [-4.49, -9.07, 24.46], [-11.25, -6.77, 26.71], [-9.36, -4.27, 27.39], [-4.53, -4.53, 6.75], [-2.27, -2.27, 7.16], [-2.27, -4.53, 9.27], [-4.53, -2.27, 9.27], [-4.53, -4.53, 9.22], [-2.27, -2.27, 11.37], [-4.53, -4.53, 11.9], [-2.27, -2.27, 14.31], [-4.53, -4.53, 14.84], [-4.53, -2.27, 16.95], [-2.27, -4.53, 16.95], [-2.27, -2.27, 16.95], [0.0, 0.0, 19.05], [-2.27, -2.27, 19.58], [-4.53, -4.53, 21.99], [-2.27, -2.27, 22.52], [-2.28, -4.53, 24.59], [-4.56, -2.28, 24.62], [-4.57, -4.57, 24.72], [-2.4, -2.21, 26.69], [-4.53, -13.5, 27.37], [-9.06, -13.59, 6.75], [-6.8, -11.33, 7.16], [-6.8, -13.59, 9.27], [-9.06, -11.33, 9.27], [-4.53, -0.0, 9.22], [-6.8, -11.33, 11.37], [-9.06, -13.59, 11.9], [-6.8, -11.33, 14.31], [-9.06, -13.59, 14.84], [-9.06, -11.33, 16.95], [-6.8, -13.59, 16.95], [-6.8, -11.33, 16.95], [-4.53, -9.06, 19.05], [-6.8, -11.33, 19.58], [-9.06, -13.59, 21.99], [-6.8, -11.33, 22.52], [-2.27, -0.0, 24.62], [-9.04, -11.33, 24.55], [-4.56, -0.01, 24.64], [-6.81, -11.33, 26.69], [-4.02, -9.08, 27.51], [-13.59, -13.59, 6.75], [-11.33, -11.33, 7.16], [-11.33, -13.59, 9.27], [-4.53, -11.33, 9.27], [-0.0, -0.0, 9.22], [-11.33, -11.33, 11.37], [-13.59, -13.59, 11.9], [-11.33, -11.33, 14.31], [-13.59, -13.59, 14.84], [-4.53, -11.33, 16.95], [-11.33, -13.59, 16.95], [-11.33, -11.33, 16.95], [-9.06, -9.06, 19.05], [-11.33, -11.33, 19.58], [-13.59, -13.59, 21.99], [-11.33, -11.33, 22.52], [-11.35, -13.59, 24.6], [-4.53, -11.31, 24.63], [-4.54, -13.58, 24.58], [-11.21, -11.32, 26.74], [-8.96, -9.15, 27.07], [-8.19, -11.95, 50.89], [-8.02, -9.51, 50.73], [-11.56, -13.41, 49.62], [-5.56, -12.76, 49.04], [-6.62, -9.91, 48.73], [-9.71, -11.5, 47.98], [-12.59, -10.71, 47.04], [-7.03, -12.26, 46.32], [-6.34, -9.98, 46.31], [-8.85, -9.28, 45.54], [-13.26, -13.06, 44.7], [-5.5, -10.2, 44.06], [-8.3, -11.87, 43.42], [-11.2, -11.13, 42.58], [-5.56, -12.66, 41.78], [-4.81, -10.39, 41.78], [-7.47, -9.65, 40.97], [-11.88, -13.44, 40.13], [-4.12, -10.58, 39.49], [-6.93, -12.25, 38.86], [-9.83, -11.5, 38.01], [-13.25, -13.03, 37.21], [-12.49, -10.77, 37.21], [-6.1, -10.03, 36.41], [-5.97, -0.22, 35.57], [-11.8, -10.96, 34.93], [-5.6, -12.57, 34.37], [-8.53, -11.79, 33.41], [-11.78, -13.41, 32.61], [-11.26, -11.09, 32.57], [-4.74, -10.34, 32.13], [-7.8, -9.31, 31.13], [-10.99, -11.3, 30.02], [-4.43, -12.99, 30.15], [-7.06, -11.82, 29.68], [-5.17, -2.89, 50.89], [-5.0, -0.45, 50.73], [-8.54, -4.35, 49.62], [-2.54, -3.7, 49.04], [-3.6, -0.85, 48.73], [-6.69, -2.44, 47.98], [-9.57, -1.65, 47.04], [-4.01, -3.2, 46.32], [-3.32, -0.92, 46.31], [-5.83, -0.21, 45.54], [-10.24, -4.0, 44.7], [-2.48, -1.14, 44.06], [-5.28, -2.81, 43.42], [-8.18, -2.07, 42.58], [-2.54, -3.6, 41.78], [-1.79, -1.33, 41.78], [-4.45, -0.59, 40.97], [-8.86, -4.38, 40.13], [-1.1, -1.52, 39.49], [-3.91, -3.19, 38.86], [-6.81, -2.44, 38.01], [-10.23, -3.97, 37.21], [-9.47, -1.71, 37.21], [-3.07, -0.97, 36.41], [-7.48, -4.75, 35.57], [-8.78, -1.89, 34.93], [-2.55, -3.48, 34.4], [-5.47, -2.73, 33.49], [-8.59, -4.46, 32.48], [-8.07, -2.07, 32.6], [-1.49, -1.28, 32.06], [-4.55, -0.18, 30.89], [-7.5, -2.2, 30.05], [-10.16, -3.88, 30.07], [-3.69, -2.69, 29.56], [-6.68, -7.42, 50.89], [-6.51, -4.98, 50.73], [-10.05, -8.88, 49.62], [-4.05, -8.23, 49.04], [-5.11, -5.38, 48.73], [-8.2, -6.97, 47.98], [-11.08, -6.18, 47.04], [-5.52, -7.73, 46.32], [-4.83, -5.45, 46.31], [-7.34, -4.74, 45.54], [-11.75, -8.53, 44.7], [-3.99, -5.67, 44.06], [-6.79, -7.34, 43.42], [-9.69, -6.6, 42.58], [-4.05, -8.13, 41.78], [-3.3, -5.86, 41.78], [-5.96, -5.12, 40.97], [-10.37, -8.91, 40.13], [-2.61, -6.05, 39.49], [-5.42, -7.72, 38.86], [-8.32, -6.97, 38.01], [-11.74, -8.5, 37.21], [-10.98, -6.24, 37.21], [-4.58, -5.5, 36.41], [-8.99, -9.28, 35.57], [-10.29, -6.42, 34.93], [-4.12, -8.06, 34.43], [-7.05, -7.45, 33.68], [-10.47, -8.84, 32.59], [-9.88, -6.52, 32.52], [-3.18, -5.66, 32.16], [-5.75, -4.57, 30.99], [-9.88, -6.85, 29.89], [-3.3, -8.49, 30.18], [-6.0, -7.25, 29.81]], "largest_force_eV_per_A": 0.061}, "notes_on_the_results": {"warnings": ["The slab of Sr₄P₂O carries a field, by which its levels are put 0.14 eV lower at the interface than in its middle. The values are less sure for that."]}, "run_times": ["structure search with the learned potential PET-MAD and D3 (231 atoms): 527 s on 16 vCPUs (AMD EPYC).", "r²SCAN+rVV10 potentials and edges of a bulk crystal in our DFT code, 2 runs (7 atoms): 5 to 6 s each on 16 vCPUs (AMD EPYC).", "HSE06 band edges of a bulk crystal in our DFT code, 2 runs (7 atoms): 9 s each on 16 vCPUs (AMD EPYC).", "r²SCAN+rVV10 relaxation of a slab in our DFT code, 5 runs (105 to 231 atoms): 118 to 1,648 s each on 16 vCPUs (AMD EPYC, Intel Xeon).", "r²SCAN+rVV10 single point of a slab in our DFT code, 2 runs (231 atoms): 433 to 617 s each on 60 vCPUs (Intel Xeon).", "r²SCAN+rVV10 single point of a slab in our DFT code, 3 runs (105 to 126 atoms): 82 to 204 s each on 16 vCPUs (AMD EPYC)."]}